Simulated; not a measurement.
{"material": "P-3m1 Ba₃MgNb₂O₉(0001) on Pmc2₁ ScAlN₂(100) [wurtzite (11-20)]", "family": "junctions of semiconductors and insulators", "design": {"substrate": "ScAlN2", "film": "Ba3MgNb2O9", "fit": 1}, "method": "One abrupt interface between two stoichiometric slabs in vacuum, at 0 K, with the film strained to the substrate. Indices are on the axes of each space group's standard setting. Each crystal was relaxed beforehand in r²SCAN+rVV10 in VASP. The learned potential PET-MAD ranked its faces and endings, and with D3 chose the arrangement, and but for magnetic metals and some other magnets set the film's thinning and inner displacements and each slab's far face, which DFT holds as they are. r²SCAN+rVV10 in our DFT code (PAW, 480 eV, dipole correction) relaxed up to 6 Å on each side of the interface, and the same atoms of each slab alone, for up to three pairs of endings. The values are those of the pair with the highest work of separation less the cost of its two cuts, which is the potential's less what the bare slabs gain in DFT. Band edges are those of the unstrained bulk crystals in HSE06, plus any spin–orbit shift from r²SCAN in VASP, lined up by the atoms' potentials in each slab's middle, and followed to the interface along any field there.", "check_against_measurements": {"summary": "The valence offsets were compared with published measurements on 103 pairs, whatever face was measured, and the conduction offsets on 40, many of them derived from measured gaps. They were 0.91 and 0.93 eV off (root mean square). Half of the valence offsets were within 0.38 eV, but 19 missed by over 1 eV, and the worst by 3.9 eV. Sorted afterwards, those with a face that is said to be made neutral by a partly filled plane, or with a warning of a field, did no better than predicting no change, and those with a gap of over 6 eV were about 1.2 eV off. The work and the dipole are unchecked. About a fifth of the library was added after this comparison: most of its magnets, ordered alloys and semimetals, every crystal of over 24 atoms, and those with Pr, Nd or a noble gas.", "properties": {"valence offset": {"bar": "missed, with a mean error in a change of 0.92 eV, against a bar of 0.35 and 1.76 for predicting no change", "least_change_taken_as_resolved": "0.95 eV"}, "conduction offset": {"bar": "missed, with a mean error in a change of 0.70 eV, against a bar of 0.35 and 1.42 for predicting no change", "least_change_taken_as_resolved": "0.95 eV"}}}, "warnings": ["Under this face, ScAlN₂'s ordered cell has planes with unlike shares of Sc and Al, where a random alloy's are alike. So its bare levels and the values belong to this ordering and ending, and needn't be the alloy's.", "ScAlN₂ is a small ordered cell, which stands for a crystal whose mixed atoms are usually disordered. Its gap and band edges may differ from a random one's by a few tenths of an eV.", "Nothing tests how far the two crystals would react in time, or whether this interface could be grown. Other faces, endings or oxygen contents can give very different values."], "caution": "Some of these results are doubtful; see the notes after them.", "substrate": {"formula": "ScAlN2", "space_group": "Pmc2_1", "lattice_lengths_A": [3.322, 5.916, 4.934], "face": "(100)", "cells_in_the_ending": 1, "outer_planes_before_relaxing": "Al₂N₂, Sc₂N₂ at 1.7 Å", "on_the_relaxed_bare_face": "each element's outermost atom lies at a depth of 0.0 Å for N, 0.3 Å for Al and 1.6 Å for Sc", "hse06_gap_eV": 4.21, "r2scan_rvv10_gap_without_spin_orbit_coupling_eV": 3.37, "spin_orbit_coupling_included": false, "bare_ionisation_energy_eV": 6.83, "bare_electron_affinity_eV": 2.63}, "film": {"formula": "Ba3MgNb2O9", "space_group": "P-3m1", "lattice_lengths_A": [5.762, 5.762, 7.072], "face": "(0001)", "cells_in_the_ending": 2, "outer_planes_before_relaxing": "Mg, Ba₂O₆ at 1.2 Å, Nb₂ at 2.3 Å", "on_the_relaxed_bare_face": "each element's outermost atom lies at a depth of 0.0 Å for Mg, 0.6 Å for O, 0.7 Å for Ba and 1.6 Å for Nb", "note": "The lattice lengths are the unstrained crystal's, and the bare levels the strained film's.", "hse06_gap_eV": 4.26, "r2scan_rvv10_gap_without_spin_orbit_coupling_eV": 3.29, "spin_orbit_coupling_included": true, "bare_ionisation_energy_eV": 5.0, "bare_electron_affinity_eV": 0.74}, "fit": "2 cells of Ba₃MgNb₂O₉(0001) on 2 of ScAlN₂(100), with [2-1-10] along [010], in 58.4 Å² and 186 atoms; the film is strained by +2.7% and −1.1% in the plane and −0.2% along its normal", "values": {"valence_offset_eV": -1.11, "conduction_offset_eV": -1.06, "work_of_separation_J_per_m2": 1.41, "shortest_distance_across_A": 1.85, "interface_dipole_eV": -2.95, "alignment": "staggered (type II), with the lower conduction edge in Ba₃MgNb₂O₉ and the higher valence edge in ScAlN₂"}, "standard_errors": {"valence_offset_eV": 0.52, "conduction_offset_eV": 0.52, "interface_dipole_eV": 0.93, "shortest_distance_across_A": 0.06}, "definitions": {"valence_offset_eV": "The film's valence edge less the substrate's.", "conduction_offset_eV": "The film's conduction edge less the substrate's.", "work_of_separation_J_per_m2": "The energy to part the interface into two relaxed slabs, with the film still strained.", "shortest_distance_across_A": "The shortest distance between an atom of the substrate and one of the film.", "interface_dipole_eV": "How far joining raises the film's levels against the substrate's, from where a common vacuum level puts them.", "standard_errors": "Rough allowances for tied endings, a field in a slab, charge in r²SCAN's bands or a semimetal's gap on the k-mesh. They aren't statistical, and leave out the method's own error."}, "search": ["the learned potential PET-MAD, with D3's dispersion, relaxed 32 placings of 2 pairs of endings, and has a work of separation of 1.23 J/m² for this one", "ScAlN₂ ends, before relaxing and in one cell of its face, in Al₂N₂, Sc₂N₂ at 1.7 Å", "Ba₃MgNb₂O₉(0001) is made neutral by a partly filled outer plane, and ends, before relaxing and in 2 cells of its face, in Mg, Ba₂O₆ at 1.2 Å, Nb₂ at 2.3 Å", "ScAlN₂'s indices are on its ordered cell's axes, and its (100) is the (11-20) face of its parent wurtzite"], "other_endings": ["in the same DFT with ScAlN₂ ending in Sc₂N₂, Al₂N₂ at 1.7 Å, which ranks 0.00 J/m² behind: valence offset −2.16 eV, conduction offset −2.11 eV, dipole −1.09 eV and work of separation 1.40 J/m², with a bare ionisation energy of 3.92 eV for ScAlN₂ and Mg–N nearest across (its joined cell's furthest atom, of Sc, moved 0.49 Å)", "another pair of endings ties with the first, in this ranking or in the potential's alone, so its values could have come first"], "bonding": "shortest distance across 1.85 Å (O–Al, the film's atom first); contacts within 1.17 times their covalent radii and 0.7 Å of both atoms' shortest: O–Al 3.4 per nm² at 1.85–1.86 Å, Mg–N 1.7 per nm² at 2.01 Å, Ba–N 5.1 per nm² at 2.77–3.21 Å, Ba–Al 3.4 per nm² at 3.51–3.53 Å", "structure": {"cell_A": [[0.0, 5.916, 0.0], [-9.868, 0.0, 0.0], [0.0, 0.0, 53.76]], "symbols": "Sc Sc N N Al Al N N Sc Sc N N Al Al N N Sc Sc N N Al Al N N Sc Sc N N Al Al N N Sc Sc N N Al Al N N Sc Sc N N Al Al N N Sc Sc N N Al Al N N Sc Sc N N Al Al N N Sc Sc N N Al Al N N Sc Sc N N Al Al N N Sc Sc N N Al Al N N Sc Sc N N Al Al N N Mg Ba Ba O O O O O O Nb Nb Ba O O O Ba O O O Nb Nb O O O O O O Ba Ba Mg Mg Ba Ba O O O O O O Nb Nb Ba O O O Ba O O O Nb Nb O O O O O O Ba Ba Mg Mg Ba Ba O O O O O O Nb Nb Ba O O O Ba O O O Nb Nb O O O O O O Ba Ba Mg", "substrate_atoms": 96, "positions_from_the_learned_potential_A": [[-0.03, 4.91, 6.67], [-2.5, 1.01, 6.67], [-2.86, 4.94, 6.81], [-0.39, 0.98, 6.81], [-2.41, 3.93, 8.35], [-4.88, 1.99, 8.35], [-0.51, 3.79, 8.31], [-2.98, 2.12, 8.31], [-0.01, 4.88, 10.01], [-2.48, 1.04, 10.01], [-2.78, 4.83, 10.04], [-0.31, 1.09, 10.04], [-2.38, 3.9, 11.67], [-4.84, 2.01, 11.67], [-0.5, 3.78, 11.67], [-2.96, 2.13, 11.67], [-0.0, 4.88, 13.33], [-2.47, 1.04, 13.33], [-2.77, 4.83, 13.33], [-0.31, 1.09, 13.33], [-2.38, 3.9, 15.0], [-4.84, 2.01, 15.0], [-0.5, 3.78, 15.0], [-2.96, 2.13, 15.0], [-0.0, 4.88, 16.66], [-2.47, 1.04, 16.66], [-2.77, 4.83, 16.66], [-0.31, 1.09, 16.66], [-2.38, 3.9, 18.32], [-4.84, 2.01, 18.32], [-0.5, 3.78, 18.32], [-2.96, 2.13, 18.32], [-0.0, 4.88, 19.98], [-2.47, 1.04, 19.98], [-2.77, 4.83, 19.98], [-0.31, 1.09, 19.98], [-2.39, 3.9, 21.57], [-4.84, 2.02, 21.6], [-0.49, 3.81, 21.69], [-2.96, 2.12, 21.65], [-9.73, 4.95, 23.3], [-2.53, 0.95, 23.3], [-2.9, 4.81, 23.16], [-0.37, 1.08, 23.2], [-2.29, 3.65, 24.39], [-4.72, 2.19, 24.68], [-0.58, 3.84, 24.9], [-2.95, 2.1, 24.92], [-4.97, 4.91, 6.67], [-7.43, 1.01, 6.67], [-7.79, 4.94, 6.81], [-5.33, 0.98, 6.81], [-7.35, 3.93, 8.35], [-9.82, 1.99, 8.35], [-5.45, 3.79, 8.31], [-7.92, 2.12, 8.31], [-4.94, 4.88, 10.01], [-7.41, 1.04, 10.01], [-7.71, 4.83, 10.04], [-5.25, 1.09, 10.04], [-7.31, 3.9, 11.67], [-9.78, 2.01, 11.67], [-5.43, 3.78, 11.67], [-7.9, 2.13, 11.67], [-4.94, 4.88, 13.33], [-7.4, 1.04, 13.33], [-7.71, 4.83, 13.33], [-5.24, 1.09, 13.33], [-7.31, 3.9, 15.0], [-9.78, 2.01, 15.0], [-5.43, 3.78, 15.0], [-7.9, 2.13, 15.0], [-4.94, 4.88, 16.66], [-7.4, 1.04, 16.66], [-7.71, 4.83, 16.66], [-5.24, 1.09, 16.66], [-7.31, 3.9, 18.32], [-9.78, 2.01, 18.32], [-5.43, 3.78, 18.32], [-7.9, 2.13, 18.32], [-4.94, 4.88, 19.98], [-7.4, 1.04, 19.98], [-7.71, 4.83, 19.98], [-5.24, 1.09, 19.98], [-7.31, 3.9, 21.65], [-9.77, 2.02, 21.58], [-5.44, 3.79, 21.66], [-7.9, 2.12, 21.68], [-5.08, 4.87, 23.39], [-7.35, 1.07, 23.38], [-7.63, 4.84, 23.38], [-5.22, 1.09, 23.28], [-7.24, 3.77, 25.22], [-9.73, 2.21, 24.54], [-5.42, 3.77, 25.05], [-8.02, 2.07, 25.02], [-4.9, 1.11, 47.09], [-6.8, 4.07, 46.34], [-1.52, 1.12, 46.41], [-9.06, 5.62, 46.3], [-6.64, 1.09, 46.48], [-9.04, 2.51, 46.31], [-4.09, 2.67, 46.54], [-1.68, 4.05, 46.31], [-4.07, 5.47, 46.54], [-8.26, 1.11, 45.41], [-3.26, 4.07, 45.44], [-4.95, 1.11, 43.94], [-4.98, 4.07, 44.14], [-7.38, 5.53, 44.1], [-7.37, 2.6, 44.1], [-0.01, 4.07, 44.15], [-0.03, 1.11, 44.08], [-2.51, 2.56, 44.14], [-2.51, 5.56, 44.14], [-6.59, 4.07, 42.85], [-1.64, 1.11, 42.84], [-5.79, 5.49, 41.8], [-8.2, 4.06, 41.8], [-5.79, 2.65, 41.8], [-0.85, 2.53, 41.8], [-3.26, 1.11, 41.8], [-0.85, 5.6, 41.8], [-8.22, 1.11, 41.75], [-3.28, 4.07, 41.75], [-4.94, 1.11, 40.57], [-0.01, 4.07, 40.57], [-6.59, 4.07, 39.39], [-1.66, 1.11, 39.39], [-9.03, 5.6, 39.34], [-6.62, 1.11, 39.35], [-9.02, 2.53, 39.35], [-4.1, 2.65, 39.34], [-1.69, 4.07, 39.35], [-4.09, 5.49, 39.35], [-8.23, 1.11, 38.31], [-3.3, 4.07, 38.31], [-4.94, 1.11, 37.04], [-4.94, 4.06, 37.04], [-7.41, 5.55, 37.05], [-7.41, 2.59, 37.04], [-0.01, 4.07, 37.04], [-0.01, 1.11, 37.04], [-2.47, 2.59, 37.05], [-2.47, 5.54, 37.04], [-6.58, 4.07, 35.78], [-1.65, 1.11, 35.78], [-5.79, 5.49, 34.74], [-8.2, 4.06, 34.74], [-5.79, 2.65, 34.74], [-0.85, 2.53, 34.74], [-3.26, 1.11, 34.74], [-0.85, 5.6, 34.74], [-8.22, 1.11, 34.7], [-3.28, 4.07, 34.7], [-4.94, 1.11, 33.52], [-0.01, 4.07, 33.52], [-6.59, 4.07, 32.33], [-1.66, 1.11, 32.33], [-9.03, 5.6, 32.29], [-6.62, 1.11, 32.29], [-9.02, 2.53, 32.29], [-4.1, 2.65, 32.29], [-1.69, 4.07, 32.29], [-4.09, 5.49, 32.29], [-8.24, 1.12, 31.22], [-3.27, 4.07, 31.24], [-4.86, 1.13, 29.93], [-5.03, 4.03, 30.05], [-7.54, 5.5, 29.89], [-7.56, 2.57, 29.9], [-0.04, 4.07, 30.11], [-0.08, 1.08, 30.11], [-2.47, 2.65, 29.98], [-2.5, 5.49, 29.97], [-6.47, 4.11, 28.72], [-1.56, 1.11, 28.64], [-5.63, 5.47, 27.86], [-7.9, 4.31, 26.84], [-5.79, 2.65, 27.82], [-0.6, 2.54, 27.76], [-3.15, 1.17, 27.81], [-0.71, 5.57, 27.74], [-7.96, 1.09, 27.58], [-3.38, 3.99, 27.57], [-9.82, 4.1, 26.78]], "relaxed_positions_A": [[-0.03, 4.91, 6.67], [-2.5, 1.01, 6.67], [-2.86, 4.94, 6.81], [-0.39, 0.98, 6.81], [-2.41, 3.93, 8.35], [-4.88, 1.99, 8.35], [-0.51, 3.79, 8.31], [-2.98, 2.12, 8.31], [-0.01, 4.88, 10.01], [-2.48, 1.04, 10.01], [-2.78, 4.83, 10.04], [-0.31, 1.09, 10.04], [-2.38, 3.9, 11.67], [-4.84, 2.01, 11.67], [-0.5, 3.78, 11.67], [-2.96, 2.13, 11.67], [-0.0, 4.88, 13.33], [-2.47, 1.04, 13.33], [-2.77, 4.83, 13.33], [-0.31, 1.09, 13.33], [-2.38, 3.9, 15.0], [-4.84, 2.01, 15.0], [-0.5, 3.78, 15.0], [-2.96, 2.13, 15.0], [-0.0, 4.88, 16.66], [-2.47, 1.04, 16.66], [-2.77, 4.83, 16.66], [-0.31, 1.09, 16.66], [-2.38, 3.9, 18.32], [-4.84, 2.01, 18.32], [-0.5, 3.78, 18.32], [-2.96, 2.13, 18.32], [-0.0, 4.88, 19.98], [-2.47, 1.04, 19.98], [-2.77, 4.83, 19.98], [-0.31, 1.09, 19.98], [-2.4, 3.91, 21.6], [-4.81, 2.02, 21.61], [-0.5, 3.85, 21.71], [-2.92, 2.1, 21.66], [-9.59, 4.98, 23.31], [-2.52, 0.91, 23.33], [-2.96, 4.79, 23.21], [-0.35, 1.1, 23.23], [-2.21, 3.67, 24.41], [-4.67, 2.2, 24.66], [-0.49, 3.84, 24.92], [-2.91, 2.13, 24.96], [-4.97, 4.91, 6.67], [-7.43, 1.01, 6.67], [-7.79, 4.94, 6.81], [-5.33, 0.98, 6.81], [-7.35, 3.93, 8.35], [-9.82, 1.99, 8.35], [-5.45, 3.79, 8.31], [-7.92, 2.12, 8.31], [-4.94, 4.88, 10.01], [-7.41, 1.04, 10.01], [-7.71, 4.83, 10.04], [-5.25, 1.09, 10.04], [-7.31, 3.9, 11.67], [-9.78, 2.01, 11.67], [-5.43, 3.78, 11.67], [-7.9, 2.13, 11.67], [-4.94, 4.88, 13.33], [-7.4, 1.04, 13.33], [-7.71, 4.83, 13.33], [-5.24, 1.09, 13.33], [-7.31, 3.9, 15.0], [-9.78, 2.01, 15.0], [-5.43, 3.78, 15.0], [-7.9, 2.13, 15.0], [-4.94, 4.88, 16.66], [-7.4, 1.04, 16.66], [-7.71, 4.83, 16.66], [-5.24, 1.09, 16.66], [-7.31, 3.9, 18.32], [-9.78, 2.01, 18.32], [-5.43, 3.78, 18.32], [-7.9, 2.13, 18.32], [-4.94, 4.88, 19.98], [-7.4, 1.04, 19.98], [-7.71, 4.83, 19.98], [-5.24, 1.09, 19.98], [-7.28, 3.94, 21.58], [-9.78, 2.05, 21.6], [-5.4, 3.78, 21.65], [-7.9, 2.18, 21.66], [-5.27, 4.85, 23.45], [-7.31, 1.19, 23.4], [-7.57, 5.1, 23.03], [-5.18, 1.09, 23.29], [-6.99, 3.13, 26.15], [-9.69, 2.16, 24.62], [-5.56, 3.67, 25.14], [-8.06, 1.86, 25.28], [-5.09, 0.81, 47.24], [-6.99, 3.77, 46.48], [-1.71, 0.82, 46.56], [-9.25, 5.33, 46.44], [-6.83, 0.8, 46.63], [-9.23, 2.22, 46.45], [-4.28, 2.37, 46.68], [-1.87, 3.76, 46.46], [-4.26, 5.18, 46.69], [-8.45, 0.81, 45.55], [-3.45, 3.77, 45.59], [-5.14, 0.81, 44.08], [-5.17, 3.77, 44.29], [-7.57, 5.23, 44.24], [-7.57, 2.3, 44.25], [-0.2, 3.77, 44.3], [-0.22, 0.81, 44.23], [-2.7, 2.26, 44.29], [-2.7, 5.27, 44.29], [-6.78, 3.77, 43.0], [-1.83, 0.81, 42.99], [-5.98, 5.19, 41.94], [-8.39, 3.77, 41.94], [-5.98, 2.35, 41.94], [-1.05, 2.23, 41.94], [-3.45, 0.81, 41.94], [-1.04, 5.31, 41.94], [-8.41, 0.81, 41.9], [-3.48, 3.77, 41.9], [-5.13, 0.81, 40.72], [-0.2, 3.77, 40.72], [-6.79, 3.77, 39.54], [-1.85, 0.81, 39.54], [-9.22, 5.31, 39.49], [-6.81, 0.81, 39.49], [-9.21, 2.23, 39.49], [-4.29, 2.35, 39.49], [-1.88, 3.77, 39.49], [-4.28, 5.19, 39.49], [-8.42, 0.81, 38.45], [-3.49, 3.77, 38.45], [-5.13, 0.81, 37.19], [-5.13, 3.77, 37.19], [-7.6, 5.25, 37.19], [-7.6, 2.29, 37.19], [-0.2, 3.77, 37.19], [-0.2, 0.81, 37.19], [-2.66, 2.29, 37.19], [-2.66, 5.25, 37.19], [-6.77, 3.77, 35.92], [-1.84, 0.81, 35.92], [-5.98, 5.19, 34.89], [-8.39, 3.77, 34.89], [-5.98, 2.35, 34.89], [-1.05, 2.23, 34.89], [-3.45, 0.81, 34.89], [-1.04, 5.31, 34.89], [-8.41, 0.81, 34.84], [-3.48, 3.77, 34.84], [-5.13, 0.81, 33.66], [-0.2, 3.77, 33.66], [-6.79, 3.77, 32.48], [-1.85, 0.81, 32.48], [-9.22, 5.31, 32.43], [-6.81, 0.81, 32.44], [-9.21, 2.23, 32.44], [-4.29, 2.35, 32.43], [-1.88, 3.77, 32.44], [-4.28, 5.19, 32.44], [-8.45, 0.83, 31.4], [-3.45, 3.77, 31.39], [-5.06, 0.84, 30.1], [-5.17, 3.62, 30.13], [-7.69, 5.13, 30.1], [-7.66, 2.23, 30.05], [-0.24, 3.78, 30.22], [-0.2, 0.78, 30.2], [-2.62, 2.31, 30.16], [-2.71, 5.2, 30.12], [-6.7, 3.84, 28.95], [-1.81, 0.86, 28.78], [-5.85, 5.2, 28.08], [-8.14, 3.98, 27.33], [-6.16, 2.45, 27.66], [-0.85, 2.28, 27.89], [-3.41, 0.93, 27.94], [-0.98, 5.29, 27.88], [-8.29, 0.73, 27.8], [-3.6, 3.77, 27.63], [-10.03, 3.84, 26.91]], "largest_force_eV_per_A": 0.07}, "notes_on_the_results": {"warnings": ["Ba₃MgNb₂O₉'s bare levels, and so the dipole, are those of its partly filled plane, and may be far from a real surface's. So may the line-up, where the crystals hardly bond.", "The joined cell has rearranged, moving an atom of Al in ScAlN₂ by 1.5 Å, and another search could end elsewhere."]}, "run_times": ["structure search with the learned potential PET-MAD and D3 (186 atoms): 451 s on 16 vCPUs (AMD EPYC).", "r²SCAN+rVV10 potentials and edges of a bulk crystal in our DFT code, 2 runs (8 to 15 atoms): 4 to 8 s each on 16 vCPUs (AMD EPYC).", "HSE06 band edges of a bulk crystal in our DFT code, 2 runs (8 to 15 atoms): 5 to 10 s each on 16 vCPUs (AMD EPYC).", "r²SCAN+rVV10 relaxation of a slab in our DFT code, 5 runs (90 to 186 atoms): 49 to 987 s each on 16 vCPUs (AMD EPYC, Intel Xeon).", "r²SCAN+rVV10 single point of a slab in our DFT code, 5 runs (90 to 186 atoms): 33 to 197 s each on 16 vCPUs (AMD EPYC, Intel Xeon)."]}